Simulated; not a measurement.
{"series": "Local modes of an interstitial atom in bixbyite Sc₂O₃", "what_changes": "the atom, with its charge", "about": "These values are gathered from the members' own records, and the series may have further members that aren't given here. A pair of members is compared in the methods that have both. The methods disagree on it if two put it in opposite orders, each by more than any stated margin, and it's otherwise too close to tell if one is within that margin. Signs are counted likewise. A percentage is null where the mean size is within the margin. Agreement between methods doesn't show that they're right.", "quantities": [{"quantity": "the harmonic wavenumber of the highest local vibrational mode of the defect's light atoms and their neighbours, in cm⁻¹", "methods_and_checks": ["Plane-wave PAW DFT in VASP, by finite displacements, in cells of 64 to 224 sites. Each method relaxes the defect itself, on one fixed lattice. A mode counts as local only outside the host's phonon bands, so a defect with none may still vibrate faster than one whose mode lies in a gap between them. Another method's value is for the mode that is highest in r²SCAN, though it may not be that method's own highest. It's r²SCAN's value times their ratio, which may be from a smaller cell or fewer k-points. A small v is a vacancy. For modes of H, r²SCAN passed a check against 43 measured lines, mostly stretches, in Si, Ge, III–V and II–VI compounds and oxides. Taking the anharmonic fundamental where one is given, it was 3.3% off on average and 12% at worst, and its changes between defects in one host were 15% off, with the right sign in all 61 that were over 3%. Ten of those stretches have only a harmonic value, which was 5% too high on average. With the same anharmonic shifts, HSE06 was about 4% off (mostly too high), PBEsol 6% (mostly too low) and RPBE 3%."], "members": [{"member": "H_i(+1)", "note": "In r²SCAN it lies 338% above the host's phonon bands. The light atom with the largest share is H (94%), which is nearest to O at 1.00 Å and Sc at 2.15 Å.", "r²SCAN": 3081.0, "HSE06": 3166.0, "PBEsol": 2767.0, "RPBE": 2954.0}, {"member": "H_i(-1)", "note": "In r²SCAN it lies 78% above the host's phonon bands. The light atom with the largest share is H (97%), which is nearest to Sc at 2.10 Å and Sc at 2.10 Å.", "r²SCAN": 1249.0, "HSE06": 1268.0, "PBEsol": 1187.0, "RPBE": 1220.0}], "agreement": {"margin": 10.0, "all methods": {"on_each_member's_sign": {"agree": 2, "disagree": 0}, "on_each_pair's_order": {"agree": 1, "disagree": 0}}, "HSE06 against r²SCAN": {"on_each_member's_sign": {"agree": 2, "disagree": 0}, "on_each_pair's_order": {"agree": 1, "disagree": 0}, "mean_difference": 52.0, "mean_absolute_difference_as_percent_of_the_mean_size": 2.4, "mean_absolute_difference_in_changes_between_members_as_percent_of_their_mean_size": 3.6}, "PBEsol against r²SCAN": {"on_each_member's_sign": {"agree": 2, "disagree": 0}, "on_each_pair's_order": {"agree": 1, "disagree": 0}, "mean_difference": -188.0, "mean_absolute_difference_as_percent_of_the_mean_size": 8.7, "mean_absolute_difference_in_changes_between_members_as_percent_of_their_mean_size": 13.8}, "RPBE against r²SCAN": {"on_each_member's_sign": {"agree": 2, "disagree": 0}, "on_each_pair's_order": {"agree": 1, "disagree": 0}, "mean_difference": -78.0, "mean_absolute_difference_as_percent_of_the_mean_size": 3.6, "mean_absolute_difference_in_changes_between_members_as_percent_of_their_mean_size": 5.3}}}]}